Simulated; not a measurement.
{"formula": "BaGa2(P2O7)2", "space_group": "P-1", "property": "orbital make-up of the electronic states", "method": {"name": "r²SCAN, with Löwdin's projections of the states", "program": "our DFT code", "known_error": "In our tests on 61 crystals, our DFT code and VASP agreed within 0.05 eV on a centre and 1 point on a share nine times in ten, but another choice of orbitals often changes a share by 10 to 60% of itself, and typically moves a centre by 0.1 eV, or by 0.3 for an early metal's d and 0.7 for a metal's p."}, "notes": ["Our DFT code projects the states on free atoms' orbitals, made orthogonal by Löwdin's method, and our own script averages over energy, so counts and shares are approximate.", "A shell's centre is the mean energy of the middle 80% of its filled states, over all its element's atoms, and its marks are the means around their 10% and 90% points. Its count includes its share of the bonds, so a formally empty shell has one too.", "What a shell has below the lowest energy that is counted, as in the 2s bands of N, O and F, is left out, so its count can be short.", "Energies are from the valence-band top, and states are counted down to −12 eV, or −17 for Ba 5p and Ga 4s. A shell may have gaps between its marks, so its centre is a mean and needn't be a level. Weight in a distant band can pull a mark far out, and the centre too.", "The shares of the highest filled and the lowest empty state are means over any states that are degenerate with them. Those within 0.3 eV can differ, since a flatter band nearby can outweigh that state.", "The empty d shell of Ba is projected on for the shares, and not for the counts.", "The d shell of Ba is wide enough to take in part of the neighbours' states, so its weight in the filled states can be too high.", "These states are calculated without spin–orbit coupling, which would split Ba 5p.", "The remaining notes are on the crystal's structure and ground state.", "The gap in r²SCAN is typically 20 to 30% too narrow, by our tests."], "caution": "Some of these results are doubtful; see the notes after them.", "structure": {"cell": {"a": 6.104, "b": 6.173, "c": 7.823, "alpha": 96.6, "beta": 101.47, "gamma": 105.29}, "sites": [["Ba", "1a", 0, 0, 0], ["Ga", "2i", 0.3752, 0.6915, 0.2285], ["P", "2i", 0.1827, 0.4641, 0.8071], ["P", "2i", 0.4813, 0.2451, 0.3361], ["O", "2i", 0.0678, 0.6828, 0.2672], ["O", "2i", 0.2157, 0.6416, 0.9695], ["O", "2i", 0.2574, 0.6038, 0.6573], ["O", "2i", 0.3134, 0.3637, 0.2401], ["O", "2i", 0.3338, 0.3047, 0.841], ["O", "2i", 0.4316, 0.0159, 0.2172], ["O", "2i", 0.4672, 0.232, 0.5233]], "relaxed_in": "r²SCAN", "starting_structure": "a guess, made by putting other elements into another crystal's structure, and relaxing or resizing it with learned potentials"}, "values": {"filled_shells": {"Ba 5p": {"electrons_per_atom": 6.0, "centre_eV": -10.2, "lower_mark_eV": -10.3, "upper_mark_eV": -8.9}, "Ga 4s": {"electrons_per_atom": 0.5, "centre_eV": -7.39, "lower_mark_eV": -9.2, "upper_mark_eV": -3.7}, "Ga 4p": {"electrons_per_atom": 0.8, "centre_eV": -5.24, "lower_mark_eV": -7.6, "upper_mark_eV": -2.3}, "P 3p": {"electrons_per_atom": 1.1, "centre_eV": -5.21, "lower_mark_eV": -8.6, "upper_mark_eV": -2.3}, "O 2p": {"electrons_per_atom": 5.0, "centre_eV": -2.71, "lower_mark_eV": -6.8, "upper_mark_eV": -0.5}}, "shares_within_0.3_eV_of_the_valence_band_top_percent": {"O 2p": 97, "Ba 5d": 1, "the rest": 2}, "shares_within_0.3_eV_of_the_conduction_band_bottom_percent": {"Ga 4s": 26, "O 2p": 6, "Ba 5d": 5, "P 3p": 1, "Ga 4p": 1, "the rest": 61}, "shares_of_the_highest_filled_state_percent": {"O 2p": 98, "the rest": 1}, "shares_of_the_lowest_empty_state_percent": {"Ga 4s": 24, "O 2p": 4, "Ba 5d": 4, "P 3p": 1, "the rest": 66}}, "ground_state": {"method": "r²SCAN", "program": "our DFT code", "energy_above_hull_meV_per_atom": 0, "magnetic_order": "none"}, "notes_on_the_results": {"notes": ["The highest energy at which Ba 5p holds most of the states is −10.09 eV, and the next band begins 0.05 eV above that.", "The rest of the states lies in shells that aren't named, such as most elements' outer s, or in no orbital, as between the atoms. At the conduction-band bottom it is so large that the named shells are a poor description. Most metals' empty p shells aren't projected on, so their neighbours' counts and shares take in part of that weight."]}, "run_times": {"this_property": ["Our DFT code, r²SCAN single point with density of states, 2 runs (21 atoms, 100 k-points, 800-point k-mesh for the density of states): 60 to 65 s each on 16 vCPUs (AMD EPYC).", "Of these, the runs added for the analysis of the shells (methods run: r²SCAN) used 17 vCPU-minutes.", "Of these, the runs added for the analysis of the band edges (methods run: r²SCAN) used 16 vCPU-minutes.", "A calculation may also rest on runs that weren't added for it."]}}